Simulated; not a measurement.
{"formula": "WNBr3", "space_group": "P-1", "property": "orbital make-up of the electronic states", "method": {"name": "r²SCAN+rVV10, with Löwdin's projections of the states", "program": "our DFT code", "known_error": "In our tests on 61 crystals, our DFT code and VASP agreed within 0.05 eV on a centre and 1 point on a share nine times in ten, but another choice of orbitals often changes a share by 10 to 60% of itself, and typically moves a centre by 0.1 eV, or by 0.3 for an early metal's d and 0.7 for a metal's p."}, "notes": ["Our DFT code projects the states on free atoms' orbitals, made orthogonal by Löwdin's method, and our own script averages over energy, so counts and shares are approximate.", "A shell's centre is the mean energy of the middle 80% of its filled states, over all its element's atoms, and its marks are the means around their 10% and 90% points. Its count includes its share of the bonds, so a formally empty shell has one too.", "What a shell has below the lowest energy that is counted, as in the 2s bands of N, O and F, is left out, so its count can be short.", "Energies are from the valence-band top, and states are counted down to −12 eV. A shell may have gaps between its marks, so its centre is a mean and needn't be a level. Weight in a distant band can pull a mark far out, and the centre too.", "The shares of the highest filled and the lowest empty state are means over any states that are degenerate with them. Those within 0.3 eV can differ, since a flatter band nearby can outweigh that state.", "The rest of the states lies in shells that aren't named, such as most elements' outer s, or in no orbital, as between the atoms. Most metals' empty p shells aren't projected on, so their neighbours' counts and shares take in part of that weight.", "These states are calculated without spin–orbit coupling, which would split Br 4p and W 5d.", "The remaining notes are on the crystal's structure and ground state.", "The gap of a halide in r²SCAN+rVV10 is typically 25 to 35% too narrow, by our tests."], "values": {"filled_shells": {"W 5d": {"electrons_per_atom": 3.7, "centre_eV": -3.55, "lower_mark_eV": -5.2, "upper_mark_eV": -1.5}, "N 2p": {"electrons_per_atom": 3.8, "centre_eV": -3.4, "lower_mark_eV": -5.3, "upper_mark_eV": -0.7}, "Br 4p": {"electrons_per_atom": 5.2, "centre_eV": -1.72, "lower_mark_eV": -3.8, "upper_mark_eV": -0.3}}, "shares_within_0.3_eV_of_the_valence_band_top_percent": {"Br 4p": 89, "N 2p": 9, "W 5d": 2, "the rest": 1}, "shares_within_0.3_eV_of_the_conduction_band_bottom_percent": {"W 5d": 64, "Br 4p": 34, "the rest": 2}, "shares_of_the_highest_filled_state_percent": {"Br 4p": 83, "N 2p": 15, "W 5d": 1, "the rest": 1}, "shares_of_the_lowest_empty_state_percent": {"W 5d": 68, "Br 4p": 29, "the rest": 2}}, "structure": {"cell": {"a": 8.389, "b": 8.293, "c": 9.264, "alpha": 105.95, "beta": 99.29, "gamma": 111.3}, "sites": [["W", "2i", 0.0536, 0.0143, 0.2353], ["W", "2i", 0.3458, 0.1249, 0.6228], ["N", "2i", 0.1624, 0.0554, 0.6902], ["N", "2i", 0.2197, 0.066, 0.3999], ["Br", "2i", 0.0416, 0.3214, 0.8743], ["Br", "2i", 0.0523, 0.321, 0.2976], ["Br", "2i", 0.2393, 0.0779, 0.0537], ["Br", "2i", 0.3438, 0.8067, 0.5266], ["Br", "2i", 0.3909, 0.4437, 0.6638], ["Br", "2i", 0.415, 0.7727, 0.1378]], "relaxed_in": "r²SCAN+rVV10", "starting_structure": "a guess, made by putting other elements into another crystal's structure, and relaxing or resizing it with learned potentials"}, "ground_state": {"method": "r²SCAN+rVV10", "program": "our DFT code", "energy_above_hull_meV_per_atom": 0, "magnetic_order": "none"}, "run_times": {"this_property": ["Our DFT code, r²SCAN+rVV10 single point with density of states (20 atoms, 48 k-points, 448-point k-mesh for the density of states): 2.5 min on 16 vCPUs (Intel Xeon)."]}}